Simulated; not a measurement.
{"series": "Adsorption of the fluoromethanes on Ru(0001), with a quarter layer of O in hcp hollows (2×2)", "what_changes": "the number of F", "about": "These values are gathered from the members' own records, and the series may have further members that aren't given here. A pair of members is compared in the methods that have both. The methods disagree on it if two put it in opposite orders, each by more than any stated margin, and it's otherwise too close to tell if one is within that margin. Signs are counted likewise. A percentage is null where the mean size is within the margin. Agreement between methods doesn't show that they're right.", "quantities": [{"quantity": "adsorption energy, in eV", "methods_and_checks": ["Plane-wave PAW DFT, with one adsorbate in a periodic slab's cell. A learned potential proposed the poses, r²SCAN+rVV10 relaxed the best, and the other functionals took its lowest structure, which they relaxed again on metals and left as it was elsewhere, so another form may be lower in them. Each value is for the lowest structure found in which the adsorbate stays whole, counted from the clean slab and the free adsorbate, and is negative for binding. A member that reacted in every start, or in effect in its lowest structure, is missing. Reactions weren't searched for and no barrier was calculated, so a member with no remark on a lower product may be only metastable too. Members can also differ in their cell, as each one's coverage shows, and unlike surfaces in their slab's thickness and in how fully they're ended."], "members": [{"member": "CH4", "note": "1.0 per nm²; H partly bonded to the surface's Ru at 2.08 Å; its class is unchecked against measurements", "r²SCAN+rVV10": -0.37, "rev-vdW-DF2": -0.26, "vdW-DF2": -0.19}, {"member": "CH3F", "note": "1.0 per nm²; F bonded to the surface's Ru at 2.33 Å; its class is unchecked against measurements", "r²SCAN+rVV10": -0.62, "rev-vdW-DF2": -0.46, "vdW-DF2": -0.44, "RPBE": -0.06}, {"member": "CH2F2", "note": "1.0 per nm²; F bonded to the surface's Ru at 2.38 Å; its class is unchecked against measurements", "r²SCAN+rVV10": -0.52, "rev-vdW-DF2": -0.35, "vdW-DF2": -0.34}, {"member": "CHF3", "note": "1.0 per nm²; F partly bonded to the surface's Ru at 2.50 Å; its class is unchecked against measurements", "r²SCAN+rVV10": -0.43, "rev-vdW-DF2": -0.27, "vdW-DF2": -0.29}, {"member": "CF4", "note": "1.0 per nm²; F partly bonded to the surface's Ru at 2.69 Å; its class is unchecked against measurements", "r²SCAN+rVV10": -0.32, "rev-vdW-DF2": -0.19, "vdW-DF2": -0.21}], "agreement": {"margin": 0.05, "all methods": {"on_each_member's_sign": {"agree": 5, "disagree": 0}, "on_each_pair's_order": {"agree": 7, "disagree": 0, "too_close_to_tell": 3}}, "rev-vdW-DF2 against r²SCAN+rVV10": {"on_each_member's_sign": {"agree": 5, "disagree": 0}, "on_each_pair's_order": {"agree": 8, "disagree": 0, "too_close_to_tell": 2}, "mean_difference": 0.146, "mean_absolute_difference_as_percent_of_the_mean_size": 32.3, "mean_absolute_difference_in_changes_between_members_as_percent_of_their_mean_size": 20.0}, "vdW-DF2 against r²SCAN+rVV10": {"on_each_member's_sign": {"agree": 5, "disagree": 0}, "on_each_pair's_order": {"agree": 8, "disagree": 0, "too_close_to_tell": 2}, "mean_difference": 0.158, "mean_absolute_difference_as_percent_of_the_mean_size": 35.0, "mean_absolute_difference_in_changes_between_members_as_percent_of_their_mean_size": 24.0}}}]}